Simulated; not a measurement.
{"title": "Ordered monolayers of R–PO(OH)₂ (R = biphenyl-4-yl) on bare Cu(111)", "method": "Plane-wave PAW DFT in VASP 6.6.1, at 0 K with no vibrations. rev-vdW-DF2 relaxed the structures, and r²SCAN+rVV10, optB88-vdW and BEEF-vdW are single points on those. The three vdW-DFs use VASP's recommended PAW datasets at 500 eV, and r²SCAN+rVV10 harder ones at 600 eV. The single points have real-space projectors, a dipole correction and on a metal a finer mesh of k-points than the relaxations. Smearing is Gaussian, of 0.15 eV on a metal and otherwise 0.03, and energies are extrapolated to none. At each density, rigid molecules with extended chains were packed from random starts, the learned potential PET-MAD-S with D3 relaxed and varied the best of those, and DFT relaxed the lowest few. The free molecule is the lowest of up to four conformers, with its chain extended. A second search on the potential began from the lowest arrangements of the heads and their protons that it had found with ethyl tails. Where a layer seemed to lie too high it had a further start, which was built from a like layer with another tail or on a like face, or came from a longer search on the potential.", "known_errors": "This kind of calculation missed our marks against measured monolayers, each of which was compared at its measured density, or else at the one with the lowest energy per molecule. For 33 layers the change of work function was off by 0.5 to 0.6 eV (69 to 87%, by the functional), mostly too negative, which is about as poor as guessing one value. Only 8 of those were measured from a clean face, and there rev-vdW-DF2 was off by 0.4 eV (56%). The tilts of 22 were off by 23° (109%), mostly too large. The thicknesses of 13 were off by 18%, and the densities of 18 by 19%, both mostly too small. The energies are unchecked. A second, harder search of 55 random layers found a packing over 0.1 eV lower for 3 of them, by up to 0.3 eV (16%). It moved their changes of work function, which depend strongly on the packing, by about 0.14 eV (12%) on average, and by up to 1.6 eV. Finer k-points moved 16 layers' energies by at most 0.02 eV (0.3% on average). The layer is a perfect crystal with at most three molecules in its cell, on a flat face. So small a cell can space the heads unevenly, which overstates a layer's crowding. A real layer has disordered chains, domains and pinholes, and may rebuild the face, as thiolates do on Cu, Ag and Au by binding adatoms. The search started from the stated form of the head, with acidic protons free to move, so another form may be lower. No barrier to forming the layer, or to its falling apart, was calculated. The energies leave out the entropy that a gas loses on binding, and any solvent, so they don't by themselves say which density forms. ", "face": {"name": "bare Cu(111)", "made": "The slab was cut from the bulk crystal, with 4 atomic layers. The lowest 2 are held at the bulk's places. It keeps the lattice constants of r²SCAN+rVV10, and was relaxed again in each layer's own cell."}, "molecule": {"formula": "C₁₂H₁₁O₃P", "smiles": "OP(=O)(O)c1ccc(cc1)c1ccccc1", "R": "biphenyl-4-yl"}, "equation": "R–PO(OH)₂ → RPO₃H* + ½ H₂", "notation": "* marks what is on the face, and a negative energy is downhill from the clean face and the gas. A tilt is from the face's normal, and the thickness runs from the clean face's highest atom to each molecule's highest, both other than H, and is averaged over the cell's molecules. The change of work function is that of the vacuum level over the face, against that under the slab.", "layers": [{"molecules_per_nm²": 5.21, "area_per_molecule_Å²": 19.2, "molecules_in_the_cell": 2, "k_points": "5×10", "energy_of_the_equation_per_molecule_eV": {"rev-vdW-DF2": -1.23, "r²SCAN+rVV10": -1.61, "optB88-vdW": -1.64, "BEEF-vdW": -0.19}, "energy_per_area_in_rev-vdW-DF2_eV_per_nm²": -6.4, "change_of_work_function_eV": {"rev-vdW-DF2": -1.38, "r²SCAN+rVV10": -1.44, "optB88-vdW": -1.24, "BEEF-vdW": -1.21}, "work_function_of_the_clean_slab_eV": {"rev-vdW-DF2": 5.07, "r²SCAN+rVV10": 4.95, "optB88-vdW": 5.08, "BEEF-vdW": 4.99}, "tilt_of_each_tail_degrees": [20, 8], "thickness_Å": 11.4, "each_molecule's_bonds_to_the_face_Å": ["O–Cu 1.99, O–Cu 1.99", "O–Cu 1.98, O–Cu 2.08"], "packings_relaxed_with_the_potential": 240, "DFT's_other_packings_above_it_eV_per_molecule": [0.0, 0.02, 0.02, 0.16]}, {"molecules_per_nm²": 4.55, "area_per_molecule_Å²": 22.0, "molecules_in_the_cell": 2, "k_points": "5×8", "energy_of_the_equation_per_molecule_eV": {"rev-vdW-DF2": -1.86, "r²SCAN+rVV10": -2.21, "optB88-vdW": -2.26, "BEEF-vdW": -1.25}, "energy_per_area_in_rev-vdW-DF2_eV_per_nm²": -8.5, "change_of_work_function_eV": {"rev-vdW-DF2": -2.06, "r²SCAN+rVV10": -2.13, "optB88-vdW": -2.05, "BEEF-vdW": -1.9}, "work_function_of_the_clean_slab_eV": {"rev-vdW-DF2": 5.07, "r²SCAN+rVV10": 4.96, "optB88-vdW": 5.09, "BEEF-vdW": 4.99}, "tilt_of_each_tail_degrees": [3, 2], "thickness_Å": 11.5, "each_molecule's_bonds_to_the_face_Å": ["O–Cu 2.01, O–Cu 2.11, O–Cu 2.40", "O–Cu 2.15, O–Cu 2.17, O–Cu 2.35"], "packings_relaxed_with_the_potential": 239, "DFT's_other_packings_above_it_eV_per_molecule": [0.02, 0.02]}, {"molecules_per_nm²": 3.64, "area_per_molecule_Å²": 27.4, "molecules_in_the_cell": 1, "k_points": "7×10", "energy_of_the_equation_per_molecule_eV": {"rev-vdW-DF2": -1.94, "r²SCAN+rVV10": -2.27, "optB88-vdW": -2.33, "BEEF-vdW": -1.4}, "energy_per_area_in_rev-vdW-DF2_eV_per_nm²": -7.1, "change_of_work_function_eV": {"rev-vdW-DF2": -0.99, "r²SCAN+rVV10": -1.05, "optB88-vdW": -0.94, "BEEF-vdW": -0.85}, "work_function_of_the_clean_slab_eV": {"rev-vdW-DF2": 5.07, "r²SCAN+rVV10": 4.95, "optB88-vdW": 5.08, "BEEF-vdW": 4.99}, "tilt_of_each_tail_degrees": [36], "thickness_Å": 10.1, "each_molecule's_bonds_to_the_face_Å": ["O–Cu 2.01, O–Cu 2.04"], "packings_relaxed_with_the_potential": 210, "DFT's_other_packings_above_it_eV_per_molecule": [0.0, 0.03]}], "between_the_densities": {"molecules_per_nm²_with_the_lowest_energy_per_molecule": {"rev-vdW-DF2": 3.64, "r²SCAN+rVV10": 3.64, "optB88-vdW": 3.64, "BEEF-vdW": 3.64}, "one_density_is_within_0.05_eV_of_the_lowest_in_every_method": true, "energy_of_each_added_molecule_eV": {"from 3.64 to 4.55 per nm²": {"rev-vdW-DF2": -1.5, "r²SCAN+rVV10": -2.0, "optB88-vdW": -2.0, "BEEF-vdW": -0.6}, "from 4.55 to 5.21 per nm²": {"rev-vdW-DF2": 3.2, "r²SCAN+rVV10": 2.6, "optB88-vdW": 2.7, "BEEF-vdW": 7.2}}, "note": "An added molecule's energy is a small difference between two layers, which magnifies their errors several times."}, "structure_of_one_layer": {"molecules_per_nm²": 4.55, "cell_Å": [[0.0, 8.721, 0.0], [-5.035, 0.0, 0.0], [0.0, 0.0, 36.0]], "atoms_Å": ["Cu -2.52 5.81 1.00 held", "Cu -1.26 5.09 3.06 held", "Cu -0.01 4.34 5.17", "Cu -3.78 3.61 7.17", "Cu -2.52 1.45 1.00 held", "Cu -1.26 0.73 3.06 held", "Cu 0.01 -0.00 5.15", "Cu -3.80 7.96 7.25", "Cu -1.26 3.63 1.00 held", "Cu 0.00 2.91 3.06 held", "Cu -3.77 2.16 5.13", "Cu -2.49 1.39 7.15", "Cu 0.00 5.81 1.00 held", "Cu -3.78 5.09 3.06 held", "Cu -2.52 4.34 5.14", "Cu -1.31 3.60 7.24", "Cu -1.26 7.99 1.00 held", "Cu 0.00 7.27 3.06 held", "Cu -3.79 6.53 5.17", "Cu -2.51 5.82 7.18", "Cu 0.00 1.45 1.00 held", "Cu -3.78 0.73 3.06 held", "Cu -2.53 -0.04 5.13", "Cu -1.25 7.97 7.15", "Cu -3.78 3.63 1.00 held", "Cu -2.52 2.91 3.06 held", "Cu -1.25 2.17 5.15", "Cu 0.01 1.47 7.24", "Cu -3.78 7.99 1.00 held", "Cu -2.52 7.27 3.06 held", "Cu -1.25 6.51 5.14", "Cu 0.00 5.76 7.29", "O 0.42 10.66 9.26", "P 1.24 9.49 9.81", "O 0.92 8.12 9.23", "O 2.80 9.76 9.51", "C 1.13 9.40 11.60", "C 2.04 8.59 12.29", "C 2.00 8.52 13.68", "C 1.04 9.24 14.41", "C 0.11 10.03 13.71", "C 0.16 10.12 12.32", "C 1.02 9.18 15.90", "C 1.97 9.90 16.65", "C 1.95 9.86 18.04", "C 0.99 9.09 18.71", "C 0.05 8.37 17.97", "C 0.06 8.42 16.58", "H 3.09 10.73 9.61", "H 2.80 8.03 11.74", "H 2.73 7.89 14.21", "H -0.64 10.59 14.26", "H -0.55 10.75 11.78", "H 2.73 10.49 16.13", "H 2.69 10.43 18.60", "H 0.98 9.05 19.80", "H -0.71 7.76 18.48", "H -0.69 7.86 16.01", "O -1.82 3.59 9.35", "P -1.31 4.91 9.92", "O 0.04 5.40 9.40", "O -2.37 6.05 9.52", "C -1.32 4.86 11.71", "C -0.40 5.62 12.45", "C -0.44 5.60 13.84", "C -1.41 4.85 14.52", "C -2.35 4.12 13.78", "C -2.30 4.12 12.38", "C -1.45 4.83 16.01", "C -2.41 5.56 16.72", "C -2.45 5.53 18.12", "C -1.53 4.74 18.82", "C -0.57 4.01 18.13", "C -0.53 4.05 16.73", "H -3.35 5.85 9.66", "H 0.36 6.22 11.93", "H 0.30 6.18 14.41", "H -3.12 3.54 14.29", "H -3.03 3.53 11.82", "H -3.14 6.18 16.18", "H -3.20 6.11 18.65", "H -1.56 4.71 19.91", "H 0.15 3.39 18.66", "H 0.23 3.47 16.20"]}, "run_times": ["rev-vdW-DF2 relaxation of a molecule in VASP, with the learned potential PET-MAD-S choosing the steps, 3 runs (27 atoms): 525 to 1,001 s each on 32 vCPUs (AMD EPYC).", "single points of a molecule in VASP, in rev-vdW-DF2, optB88-vdW, BEEF-vdW (27 atoms): 571 s on 32 vCPUs (AMD EPYC).", "single points of a molecule in VASP, in r²SCAN+rVV10 (27 atoms): 366 s on 32 vCPUs (AMD EPYC).", "rev-vdW-DF2 relaxation of a molecule in VASP, with the learned potential PET-MAD-S choosing the steps (2 atoms): 160 s on 8 vCPUs (AMD EPYC).", "single points of a molecule in VASP, in rev-vdW-DF2, optB88-vdW, BEEF-vdW (2 atoms): 206 s on 8 vCPUs (AMD EPYC).", "single points of a molecule in VASP, in r²SCAN+rVV10 (2 atoms): 183 s on 8 vCPUs (AMD EPYC).", "search over packings with the learned potential PET-MAD-S and D3, 13 runs (52 to 84 atoms): 277 to 506 s each on 32 vCPUs (AMD EPYC, Intel Xeon).", "rev-vdW-DF2 relaxation in VASP, with the learned potential PET-MAD-S choosing the steps, 8 runs (80 to 84 atoms): 1,451 to 4,332 s each on 32 vCPUs (AMD EPYC, Intel Xeon).", "rev-vdW-DF2 relaxation in VASP, with the learned potential PET-MAD-S choosing the steps, 11 runs (20 to 46 atoms): 490 to 2,831 s each on 16 vCPUs (AMD EPYC, Intel Xeon).", "single points in VASP, in rev-vdW-DF2, optB88-vdW, BEEF-vdW, 4 runs (80 to 84 atoms): 2,028 to 3,325 s each on 32 vCPUs (AMD EPYC, Intel Xeon).", "single points in VASP, in rev-vdW-DF2, optB88-vdW, BEEF-vdW, 6 runs (20 to 46 atoms): 1,740 to 4,266 s each on 16 vCPUs (AMD EPYC, Intel Xeon).", "single points in VASP, in r²SCAN+rVV10, 6 runs (20 to 84 atoms): 846 to 3,278 s each on 32 vCPUs (AMD EPYC).", "single points in VASP, in rev-vdW-DF2, with spin, 2 runs (80 to 84 atoms): 1,199 to 1,200 s each on 32 vCPUs (AMD EPYC, Intel Xeon).", "search over packings with the learned potential PET-MAD-S and D3, 6 runs (32 to 46 atoms): 190 to 627 s each on 16 vCPUs (AMD EPYC, Intel Xeon).", "single points in VASP, in rev-vdW-DF2, with spin (46 atoms): 816 s on 16 vCPUs (AMD EPYC)."]}